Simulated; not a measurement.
{"formula": "LaNiCN", "space_group": "P4/nmm", "property": "Bader charges", "method": {"name": "r²SCAN, with Bader's analysis of the density", "program": "our DFT code", "known_error": "In our tests on over 100 crystals, our DFT code's and VASP's mean charges of an element differed by 0.01 e in the median, and by about 0.3 e at most, in perchlorates, where our DFT code's match a calculation with all the electrons."}, "notes": ["A Bader charge is not an oxidation state: in a salt it's usually smaller, and in an alloy it also counts how the atoms share the space.", "Our own script averages the atoms' charges, and gives any maximum of the density on a bond between two like atoms of a non-metal or metalloid to those atoms.", "Electrons between the atoms, as in an electride, count as an atom's unless the density has a maximum there."], "caution": "The crystal's structure or ground state is in some doubt; see the notes after the results.", "values": {"mean_charges_e": {"La": 1.67, "Ni": 0.25, "C": -0.33, "N": -1.59}, "mean_basin_volumes_Å3": {"La": 18.3, "Ni": 10.9, "C": 8.6, "N": 12.3}}, "structure": {"origin_choice": 2, "cell": {"a": 3.645, "c": 7.534}, "sites": [["La", "2c", 0.25, 0.25, 0.3191], ["Ni", "2a", 0.75, 0.25, 0], ["C", "2c", 0.25, 0.25, 0.8467], ["N", "2c", 0.25, 0.25, 0.6625]], "relaxed_in": "r²SCAN", "starting_structure": "a guess, made by putting other elements into a structure that a learned potential had relaxed, and scaling its cell"}, "ground_state": {"method": "r²SCAN", "program": "our DFT code", "energy_above_hull_meV_per_atom": 171, "magnetic_order": "antiferromagnetic"}, "notes_on_the_results": {"notes": ["The remaining notes are on the crystal's structure and ground state.", "DFT often gives a metal weak moments that the real one lacks, so this one's may not be real."]}, "run_times": {"this_property": ["Our DFT code, r²SCAN single point with Bader charges (16 atoms, 484 k-points, spin-polarised): 26 s on 16 vCPUs (AMD EPYC)."]}}